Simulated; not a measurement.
{"material": "Fm-3m TaC(100) on R3m MoS₂(0001)", "family": "metals on semiconductors and insulators", "design": {"substrate": "MoS2 R3m", "film": "TaC", "fit": 1}, "method": "One abrupt interface between two stoichiometric slabs in vacuum, at 0 K, with the film strained to the substrate. Indices are on the axes of each space group's standard setting. Each crystal was relaxed beforehand in r²SCAN+rVV10 in VASP. The learned potential PET-MAD ranked its faces and endings, and with D3 chose the arrangement, and but for magnetic metals and some other magnets set the film's thinning and inner displacements and each slab's far face, which DFT holds as they are. r²SCAN+rVV10 in our DFT code (PAW, 480 eV, dipole correction) relaxed up to 6 Å on each side of the interface, and the same atoms of each slab alone, for up to three pairs of endings. The values are those of the pair with the highest work of separation less the cost of its two cuts, which is the potential's less what the bare slabs gain in DFT. Band edges are those of the unstrained bulk crystals in HSE06, plus any spin–orbit shift from r²SCAN in VASP, lined up by the atoms' potentials in each slab's middle, and followed to the interface along any field there.", "check_against_measurements": {"summary": "The barriers were compared with published measurements on 249 pairs, whatever face was measured and with a pair's two barriers related by its measured gap, and were 0.45 eV off for electrons and 0.53 for holes (root mean square), with the largest misses on wide gaps. Their differences between two substrates under one metal beat predicting none, though for electrons only narrowly without the gaps of over 5 eV, but those between two metals on one substrate didn't: they were 0.44 eV off against 0.38, though 70% of those measured at 0.2 eV or more had the right sign. The works were compared with those of 62 pairs, mostly from liquid drops on ceramics or glass and then raised by 28% (the median by which the solid metals' calculated surface energies exceed their liquids' measured surface tensions), and were 0.76 J/m² too high on average, most of all on nitrides, SiC and diamond, and their differences were worse than predicting none (1.04 against 0.54 J/m²). The dipole is unchecked. Where two metals' barriers were calculated to differ by 0.65 eV or more, the measured difference was typically a third of that, so a ranking of metals is the calculation's, and may not hold in real contacts. The 25 electron barriers that were calculated at 0.6 eV or less, with 1.5 eV or more for holes, were 0.5 eV too low on average. About a fifth of the library was added after this comparison: most of its magnets, ordered alloys and semimetals, every crystal of over 24 atoms, and those with Pr, Nd or a noble gas. Eleven electron barriers with those metals, seven of them Cr's, were then 0.77 eV off, or 0.43 without Cr on BN, which was 2.2 eV too low. Three more were stopped unfinished.", "properties": {"electron barrier": {"bar": "missed, with an error in a change of substrate of 0.63 eV, against a bar of 0.40 and 1.31 for predicting no change", "least_change_taken_as_resolved": "0.65 eV"}, "hole barrier": {"bar": "missed, with an error in a change of substrate of 0.80 eV, against a bar of 0.40 and 1.71 for predicting no change", "least_change_taken_as_resolved": "0.8 eV"}}, "failed": {"a barrier's change between two metals on one substrate": "an error of 0.44 eV, against a bar of 0.40 and 0.38 for predicting no change", "work of separation": "an error in a change of 1.04 J/m², against a bar of 0.45 and 0.54 for predicting no change"}}, "warnings": ["Nothing tests how far the two crystals would react in time, or whether this interface could be grown. Other faces, endings or oxygen contents can give very different values."], "caution": "Some of these results are doubtful; see the notes after them.", "substrate": {"formula": "MoS2", "space_group": "R3m", "lattice_lengths_A": [3.178, 3.178, 18.608], "face": "(0001)", "cells_in_the_ending": 1, "outer_planes_before_relaxing": "S, Mo at 1.6 Å", "on_the_relaxed_bare_face": "each element's outermost atom lies at a depth of 0.0 Å for S and 1.6 Å for Mo", "hse06_gap_eV": 1.41, "r2scan_rvv10_gap_without_spin_orbit_coupling_eV": 1.02, "spin_orbit_coupling_included": true, "bare_ionisation_energy_eV": 5.74, "bare_electron_affinity_eV": 4.33}, "film": {"formula": "TaC", "space_group": "Fm-3m", "lattice_lengths_A": [4.455, 4.455, 4.455], "face": "(100)", "cells_in_the_ending": 1, "outer_planes_before_relaxing": "TaC, TaC at 2.2 Å", "on_the_relaxed_bare_face": "each element's outermost atom lies at a depth of 0.0 Å for C and 0.2 Å for Ta", "note": "The lattice lengths are the unstrained crystal's, and the bare levels the strained film's.", "bare_work_function_eV": 3.66}, "fit": "7 cells of TaC(100) on 8 of MoS₂(0001), with [011] along [2-1-10], in 70.0 Å² and 180 atoms; the film is strained by +0.9% and −0.2% in the plane and +0.1% along its normal", "values": {"electron_barrier_eV": 0.33, "hole_barrier_eV": 1.08, "work_of_separation_J_per_m2": 0.71, "shortest_distance_across_A": 2.77, "interface_dipole_eV": -0.99}, "standard_errors": {}, "definitions": {"electron_barrier_eV": "The substrate's conduction edge less the Fermi level.", "hole_barrier_eV": "The Fermi level less the substrate's valence edge.", "work_of_separation_J_per_m2": "The energy to part the interface into two relaxed slabs, with the film still strained.", "shortest_distance_across_A": "The shortest distance between an atom of the substrate and one of the film.", "interface_dipole_eV": "How far joining raises the film's levels against the substrate's, from where a common vacuum level puts them."}, "search": ["the learned potential PET-MAD, with D3's dispersion, relaxed 32 placings, and has a work of separation of 0.74 J/m² for this one", "MoS₂ ends, before relaxing and in one cell of its face, in S, Mo at 1.6 Å", "TaC ends, before relaxing and in one cell of its face, in TaC, TaC at 2.2 Å"], "other_endings": [], "bonding": "shortest distance across 2.77 Å (Ta–S, the film's atom first); contacts within 1.17 times their covalent radii and 0.7 Å of both atoms' shortest: Ta–S 7.1 per nm² at 2.77–3.14 Å", "structure": {"cell_A": [[1.589, 2.752, 0.0], [-19.065, 11.007, 0.0], [0.0, 0.0, 50.4]], "symbols": "S Mo S S Mo S S Mo S S Mo S S Mo S S Mo S S Mo S S Mo S S Mo S S Mo S S Mo S S Mo S S Mo S S Mo S S Mo S S Mo S S Mo S S Mo S S Mo S S Mo S S Mo S S Mo S S Mo S S Mo S S Mo S S Mo S S Mo S S Mo S S Mo S S Mo S S Mo S S Mo S Ta C Ta C Ta C Ta C Ta C Ta C Ta C Ta C Ta C Ta C Ta C Ta C Ta C Ta C Ta C Ta C Ta C Ta C Ta C Ta C Ta C Ta C Ta C Ta C Ta C Ta C Ta C Ta C Ta C Ta C Ta C Ta C Ta C Ta C Ta C Ta C Ta C Ta C Ta C Ta C Ta C Ta C", "substrate_atoms": 96, "positions_from_the_learned_potential_A": [[-12.71, 9.18, 7.36], [-14.3, 8.26, 8.91], [-12.71, 9.18, 10.46], [-14.3, 8.26, 13.5], [-14.3, 10.09, 15.05], [-14.3, 8.26, 16.61], [-14.3, 10.09, 19.7], [-12.71, 9.17, 21.26], [-14.3, 10.09, 22.81], [-12.7, 9.14, 26.09], [-12.74, 10.98, 27.63], [-12.75, 9.11, 29.2], [-15.89, 9.18, 7.36], [-15.89, 11.02, 8.91], [-15.89, 9.18, 10.46], [-15.89, 11.01, 13.5], [-15.89, 12.84, 15.05], [-15.89, 11.01, 16.61], [-17.48, 10.09, 19.7], [-14.3, 11.92, 21.26], [-17.48, 10.09, 22.81], [-15.83, 9.16, 25.98], [-15.9, 11.05, 27.49], [-15.96, 9.28, 29.09], [-7.95, 6.43, 7.36], [-9.54, 5.51, 8.91], [-7.95, 6.43, 10.46], [-7.94, 8.26, 13.5], [-9.53, 7.34, 15.05], [-9.53, 5.5, 16.61], [-9.53, 7.34, 19.7], [-7.94, 6.42, 21.26], [-9.53, 7.34, 22.81], [-7.99, 6.43, 25.92], [-7.9, 8.21, 27.55], [-7.81, 6.28, 29.03], [-11.12, 6.43, 7.36], [-11.12, 8.26, 8.91], [-11.12, 6.43, 10.46], [-11.12, 8.26, 13.5], [-11.12, 10.09, 15.05], [-11.12, 8.26, 16.61], [-11.12, 10.09, 19.7], [-9.53, 9.17, 21.26], [-12.71, 7.34, 22.81], [-11.12, 6.44, 26.06], [-11.08, 8.26, 27.65], [-10.99, 6.42, 29.17], [-3.18, 3.68, 7.36], [-4.77, 2.76, 8.91], [-3.18, 3.68, 10.46], [-4.77, 2.75, 13.5], [-4.77, 4.59, 15.05], [-4.77, 2.75, 16.61], [-4.77, 4.59, 19.7], [-3.18, 3.67, 21.26], [-4.77, 4.59, 22.81], [-3.18, 3.66, 25.6], [-3.15, 5.48, 27.18], [-3.15, 3.64, 28.71], [-6.36, 3.68, 7.36], [-6.36, 5.51, 8.91], [-6.36, 3.68, 10.46], [-6.36, 5.5, 13.5], [-6.36, 7.34, 15.05], [-6.36, 5.5, 16.61], [-7.94, 4.59, 19.7], [-4.77, 6.42, 21.26], [-7.94, 4.59, 22.81], [-6.39, 3.69, 25.73], [-6.31, 5.48, 27.36], [-6.21, 3.61, 28.83], [-17.48, 11.93, 7.36], [-0.0, 0.01, 8.91], [-17.48, 11.93, 10.46], [-0.0, 0.0, 13.5], [-0.0, 1.83, 15.05], [-19.07, 11.01, 16.61], [-0.0, 1.83, 19.7], [-17.48, 11.92, 21.26], [0.0, 1.83, 22.81], [-17.41, 11.88, 25.79], [1.57, 2.75, 27.28], [-17.61, 11.97, 28.89], [-1.59, 0.93, 7.36], [-1.59, 2.76, 8.91], [-1.59, 0.93, 10.46], [-1.59, 2.75, 13.5], [-1.59, 4.59, 15.05], [-1.59, 2.75, 16.61], [-1.59, 4.59, 19.7], [-0.0, 3.67, 21.26], [-3.18, 1.83, 22.81], [-1.53, 0.89, 25.63], [-1.58, 2.75, 27.15], [-1.65, 0.97, 28.73], [-2.84, 4.39, 42.82], [-2.27, 2.23, 43.04], [-5.0, 3.8, 40.69], [-2.85, 4.39, 40.77], [-2.84, 4.39, 38.52], [-5.0, 3.8, 38.52], [-5.0, 3.81, 36.27], [-2.85, 4.39, 36.32], [-2.85, 4.39, 34.12], [-5.01, 3.8, 34.05], [-5.02, 3.79, 31.98], [-2.85, 4.4, 31.8], [-0.12, 2.82, 42.82], [-18.62, 11.67, 43.04], [-2.28, 2.23, 40.69], [-0.12, 2.82, 40.77], [-0.12, 2.82, 38.52], [-2.28, 2.23, 38.52], [-2.28, 2.23, 36.28], [-0.12, 2.82, 36.32], [-0.11, 2.82, 34.12], [-2.28, 2.23, 34.05], [-2.28, 2.23, 31.98], [-0.11, 2.81, 31.8], [-16.46, 12.26, 42.82], [-15.89, 10.09, 43.04], [-18.62, 11.67, 40.69], [-16.46, 12.25, 40.77], [-16.46, 12.25, 38.52], [-18.62, 11.67, 38.52], [-18.62, 11.67, 36.27], [-16.46, 12.26, 36.32], [-16.45, 12.24, 34.12], [-18.61, 11.66, 34.04], [-18.59, 11.69, 31.97], [-16.45, 12.24, 31.79], [-13.74, 10.68, 42.82], [-13.17, 8.52, 43.04], [-15.9, 10.09, 40.69], [-13.74, 10.68, 40.77], [-13.74, 10.68, 38.52], [-15.9, 10.09, 38.52], [-15.9, 10.09, 36.27], [-13.74, 10.68, 36.33], [-13.73, 10.68, 34.12], [-15.89, 10.09, 34.05], [-15.92, 10.04, 31.96], [-13.73, 10.68, 31.81], [-11.01, 9.11, 42.82], [-10.45, 6.95, 43.04], [-13.17, 8.52, 40.69], [-11.02, 9.11, 40.77], [-11.02, 9.11, 38.52], [-13.17, 8.52, 38.52], [-13.17, 8.52, 36.27], [-11.02, 9.11, 36.33], [-11.02, 9.11, 34.12], [-13.17, 8.52, 34.05], [-13.13, 8.59, 31.96], [-11.02, 9.11, 31.82], [-8.29, 7.54, 42.82], [-7.72, 5.38, 43.04], [-10.45, 6.95, 40.69], [-8.29, 7.54, 40.77], [-8.29, 7.54, 38.52], [-10.45, 6.95, 38.52], [-10.45, 6.95, 36.27], [-8.29, 7.54, 36.32], [-8.3, 7.54, 34.12], [-10.45, 6.95, 34.05], [-10.48, 6.9, 31.96], [-8.3, 7.55, 31.81], [-5.57, 5.97, 42.82], [-5.0, 3.8, 43.04], [-7.72, 5.38, 40.69], [-5.57, 5.96, 40.77], [-5.57, 5.96, 38.52], [-7.72, 5.38, 38.52], [-7.72, 5.38, 36.27], [-5.57, 5.97, 36.32], [-5.58, 5.98, 34.12], [-7.73, 5.38, 34.04], [-7.7, 5.43, 31.96], [-5.58, 5.97, 31.79]], "relaxed_positions_A": [[-12.71, 9.18, 7.36], [-14.3, 8.26, 8.91], [-12.71, 9.18, 10.46], [-14.3, 8.26, 13.5], [-14.3, 10.09, 15.05], [-14.3, 8.26, 16.61], [-14.3, 10.09, 19.7], [-12.71, 9.17, 21.26], [-14.3, 10.09, 22.81], [-12.71, 9.14, 26.18], [-12.75, 11.0, 27.71], [-12.76, 9.11, 29.27], [-15.89, 9.18, 7.36], [-15.89, 11.02, 8.91], [-15.89, 9.18, 10.46], [-15.89, 11.01, 13.5], [-15.89, 12.84, 15.05], [-15.89, 11.01, 16.61], [-17.48, 10.09, 19.7], [-14.3, 11.92, 21.26], [-17.48, 10.09, 22.81], [-15.84, 9.17, 26.08], [-15.92, 11.06, 27.57], [-15.97, 9.3, 29.18], [-7.95, 6.43, 7.36], [-9.54, 5.51, 8.91], [-7.95, 6.43, 10.46], [-7.94, 8.26, 13.5], [-9.53, 7.34, 15.05], [-9.53, 5.5, 16.61], [-9.53, 7.34, 19.7], [-7.94, 6.42, 21.26], [-9.53, 7.34, 22.81], [-8.0, 6.42, 26.0], [-7.89, 8.2, 27.62], [-7.8, 6.26, 29.11], [-11.12, 6.43, 7.36], [-11.12, 8.26, 8.91], [-11.12, 6.43, 10.46], [-11.12, 8.26, 13.5], [-11.12, 10.09, 15.05], [-11.12, 8.26, 16.61], [-11.12, 10.09, 19.7], [-9.53, 9.17, 21.26], [-12.71, 7.34, 22.81], [-11.12, 6.45, 26.15], [-11.08, 8.26, 27.73], [-10.98, 6.43, 29.25], [-3.18, 3.68, 7.36], [-4.77, 2.76, 8.91], [-3.18, 3.68, 10.46], [-4.77, 2.75, 13.5], [-4.77, 4.59, 15.05], [-4.77, 2.75, 16.61], [-4.77, 4.59, 19.7], [-3.18, 3.67, 21.26], [-4.77, 4.59, 22.81], [-3.18, 3.66, 25.65], [-3.15, 5.48, 27.22], [-3.15, 3.64, 28.76], [-6.36, 3.68, 7.36], [-6.36, 5.51, 8.91], [-6.36, 3.68, 10.46], [-6.36, 5.5, 13.5], [-6.36, 7.34, 15.05], [-6.36, 5.5, 16.61], [-7.94, 4.59, 19.7], [-4.77, 6.42, 21.26], [-7.94, 4.59, 22.81], [-6.4, 3.7, 25.79], [-6.3, 5.47, 27.41], [-6.2, 3.61, 28.9], [-17.48, 11.93, 7.36], [-0.0, 0.01, 8.91], [-17.48, 11.93, 10.46], [0.0, 0.0, 13.5], [0.0, 1.83, 15.05], [-19.07, 11.01, 16.61], [0.0, 1.83, 19.7], [-17.48, 11.92, 21.26], [0.0, 1.83, 22.81], [-17.42, 11.87, 25.87], [1.55, 2.75, 27.35], [-17.65, 11.98, 28.99], [-1.59, 0.93, 7.36], [-1.59, 2.76, 8.91], [-1.59, 0.93, 10.46], [-1.59, 2.75, 13.5], [-1.59, 4.59, 15.05], [-1.59, 2.75, 16.61], [-1.59, 4.59, 19.7], [0.0, 3.67, 21.26], [-3.18, 1.83, 22.81], [-1.53, 0.89, 25.69], [-1.59, 2.75, 27.2], [-1.67, 0.98, 28.8], [-2.84, 4.4, 42.84], [-2.28, 2.23, 43.06], [-5.0, 3.8, 40.71], [-2.85, 4.39, 40.78], [-2.85, 4.39, 38.54], [-5.0, 3.8, 38.54], [-5.0, 3.81, 36.27], [-2.85, 4.4, 36.33], [-2.85, 4.39, 34.11], [-5.01, 3.81, 34.06], [-5.02, 3.79, 31.98], [-2.85, 4.4, 31.83], [-0.12, 2.82, 42.84], [-18.62, 11.67, 43.06], [-2.28, 2.23, 40.71], [-0.12, 2.82, 40.78], [-0.12, 2.82, 38.54], [-2.28, 2.23, 38.54], [-2.28, 2.23, 36.27], [-0.12, 2.82, 36.33], [-0.11, 2.83, 34.11], [-2.28, 2.23, 34.06], [-2.28, 2.22, 31.98], [-0.12, 2.81, 31.83], [-16.46, 12.26, 42.84], [-15.9, 10.09, 43.06], [-18.62, 11.67, 40.71], [-16.47, 12.25, 40.78], [-16.47, 12.26, 38.54], [-18.62, 11.67, 38.54], [-18.62, 11.67, 36.27], [-16.46, 12.26, 36.33], [-16.46, 12.24, 34.11], [-18.61, 11.67, 34.06], [-18.58, 11.7, 31.97], [-16.45, 12.25, 31.84], [-13.74, 10.69, 42.84], [-13.17, 8.52, 43.06], [-15.9, 10.09, 40.71], [-13.74, 10.68, 40.78], [-13.74, 10.68, 38.54], [-15.9, 10.09, 38.54], [-15.9, 10.1, 36.28], [-13.74, 10.68, 36.34], [-13.74, 10.69, 34.12], [-15.9, 10.09, 34.08], [-15.92, 10.02, 31.96], [-13.73, 10.67, 31.86], [-11.02, 9.11, 42.84], [-10.45, 6.95, 43.06], [-13.17, 8.52, 40.71], [-11.02, 9.11, 40.78], [-11.02, 9.11, 38.54], [-13.17, 8.52, 38.54], [-13.18, 8.52, 36.29], [-11.02, 9.11, 36.34], [-11.02, 9.11, 34.12], [-13.17, 8.52, 34.09], [-13.13, 8.59, 31.97], [-11.02, 9.11, 31.87], [-8.29, 7.54, 42.84], [-7.72, 5.38, 43.06], [-10.45, 6.95, 40.71], [-8.3, 7.54, 40.78], [-8.29, 7.54, 38.54], [-10.45, 6.95, 38.54], [-10.45, 6.96, 36.29], [-8.3, 7.54, 36.34], [-8.3, 7.54, 34.11], [-10.46, 6.95, 34.09], [-10.5, 6.88, 31.97], [-8.3, 7.55, 31.86], [-5.57, 5.97, 42.84], [-5.0, 3.8, 43.06], [-7.73, 5.38, 40.71], [-5.57, 5.96, 40.78], [-5.57, 5.97, 38.54], [-7.73, 5.38, 38.54], [-7.73, 5.38, 36.28], [-5.57, 5.97, 36.33], [-5.58, 5.98, 34.11], [-7.73, 5.39, 34.07], [-7.71, 5.44, 31.96], [-5.58, 5.97, 31.84]], "largest_force_eV_per_A": 0.028}, "notes_on_the_results": {"known_limit": "Against measurements of liquid metals on crystals with a gap, this method's works of separation did worse than predicting no change. They are those of ideal, clean faces, and can be many times the measured ones, above all on diamond, SiC and nitrides. Our DFT code often warns that a k-mesh, which is shifted off Γ, lacks the crystal's symmetry. For 107 bulk crystals with that warning, the HSE06 gaps were within 0.1 eV of VASP's. Its effect on the slabs is untested. "}, "run_times": ["structure search with the learned potential PET-MAD and D3 (180 atoms): 245 s on 16 vCPUs (AMD EPYC).", "r²SCAN+rVV10 potentials and edges of a bulk crystal in our DFT code (3 atoms): 9 s on 16 vCPUs (AMD EPYC).", "HSE06 band edges of a bulk crystal in our DFT code (3 atoms): 17 s on 16 vCPUs (AMD EPYC).", "r²SCAN+rVV10 relaxation of a slab in our DFT code, 3 runs (84 to 180 atoms): 60 to 1,503 s each on 16 vCPUs (Intel Xeon).", "r²SCAN+rVV10 single point of a slab in our DFT code (180 atoms): 456 s on 60 vCPUs (Intel Xeon).", "r²SCAN+rVV10 single point of a slab in our DFT code, 2 runs (84 to 96 atoms): 71 to 75 s each on 16 vCPUs (AMD EPYC, Intel Xeon)."]}